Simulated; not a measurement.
{"property": "cleavage with guests", "host": "AlN", "host_structure": "wurtzite", "plane": "(1 0 -1 0)", "guest": "Cd on Al sites", "coverage": "1.62 per nm², which is 1 in 4 of the plane's own cells", "series": ["The cleavage of wurtzite AlN on (1 0 -1 0), with guests on Al sites, 1 in 4 cells", "The cleavage of wurtzite AlN on (1 0 -1 0), with Cd on Al sites"], "definition": "The guests lie in an ordered sheet at the cut. The work of separation is the energy to part the crystal at a cut, per unit area, and so is the sum of the two new faces' energies. The rigid one moves the two sides apart with no atom relaxed, and the traction is its slope with the opening. The relaxed work's change for each guest is the guest's energy on the new face less that in the crystal, which is the segregation energy in Rice and Wang's theory of embrittlement. A negative one weakens the crystal. The number of guests is fixed, as in a fast fracture, and every cell is neutral. The relaxed work takes them from their lowest form in the crystal to their lowest on a face, and the rigid one parts the crystal as it has relaxed around them. The rigid values are those of one cut. The cut one layer further along, or one that leaves the guests on the other half, can be weaker. Other defects of the same atoms in the crystal, such as an interstitial guest beside a vacancy, weren't searched, and may be lower. The z axis is the plane's normal, so a slab's upper face is (1 0 -1 0).", "method": "r²SCAN in VASP 6.6.1 (a patched build), on 64 sites that are 10.8 Å thick, in a cell of 7.96 × 7.96 Å at 77°, with about 12.5 Å of vacuum once they're apart. The learned potential PET-MAD ranked the plane's cuts, of which r²SCAN's lowest was taken, and searched the clean faces for a reconstruction in this cell. It then relaxed the guest from the faces' outermost Al sites, and from each sort of Al site in the crystal, in 87 relaxations. r²SCAN relaxed the lowest forms, and every value and structure here is DFT's. In the crystal the plane's lattice and the cell's lean were held, and its height relaxed on the coarser mesh, so the traction at no opening isn't quite zero. Moments were tried with the guest in the crystal and on a face. Proposed forms in which a layer peels off were left out, since in a metastable crystal they begin another phase. So were clean faces on which the search's heat or hard shakes had put an atom on another element's site, or sunk one metal below another, which takes diffusion. The slab's middle, with 16 of its atoms, was held as in the crystal. The rest was relaxed on 8 k-points, and the energy is on 25 k-points, with Gaussian smearing of 0.1 eV and, where its faces differ, a dipole correction. A relaxation had that only if the slab has a gap and its two vacuum levels differ by over 1 eV. The closed cell has the same points in the plane, and its cut was opened by lengthening its third vector, with fewer points along that as it opens. All values are from plane waves to 600 eV and the PAW datasets Al, N_GW_new and Cd_GW. Stresses were corrected for the basis's Pulay stress. Moments, parallel on each face, were tried on the atoms that lose bonds, in the rigid cut and in any low slab with a gap under 0.6 eV. A magnetic state is given if it's over 4 meV lower, so where moments are just setting in, a traction can be too high by a few per cent of the peak. PBEsol and r²SCAN+rVV10 repeated the key energies, and the traction at r²SCAN's peak, as single points on its structures, strained to their own lattices, but for r²SCAN+rVV10, which is on r²SCAN's. HSE06 repeated the relaxed work on the unstrained structures and 4 k-points, with r²SCAN's change to the finer mesh added. The other functionals had the starting moments of r²SCAN's magnetic states, and tried no others. Bader's charges are from critic2. Neighbours are listed out to 2.30 Å, or to 1.22 times the nearest one's distance if that is more, and gaps are those on the k-mesh. There is no spin–orbit coupling, zero-point motion or temperature.", "known_errors": "Values of this sort haven't been checked against measurements. In a few tests, a finer k-mesh, a thicker slab or single points in a second code, our DFT code, moved a guest's change in the relaxed work by about 0.01 eV, or under 1% of its cell's work. A harder search of 9 random cases moved none by over 0.01 eV. Those forms are included, but a face, or a guest on a site, may have a lower one too. The changes in the rigid work and the traction depend far more on the guest's form, and on how it lies to the cut: with N in AlN, two equally low forms give the first as 0.0 and −1.0 eV. ", "doubts": ["Some of these results are doubtful; see the notes after them."], "change_in_the_relaxed_work_eV_per_guest": {"r2SCAN": -2.02, "PBEsol": -1.81, "r2SCAN+rVV10": -2.01, "HSE06": -2.21}, "agreement_on_that_change": "The methods agree on the sign. They span 0.4 eV, or 20% of their mean size.", "change_in_the_relaxed_work_percent": {"r2SCAN": -10.8, "PBEsol": -10.0, "r2SCAN+rVV10": -10.0, "HSE06": -12.2}, "change_in_the_rigid_work_eV_per_guest": {"r2SCAN": -1.99, "PBEsol": -1.73, "r2SCAN+rVV10": -1.96}, "change_in_the_peak_traction_percent": {"r2SCAN": -7.5, "PBEsol": -6.7, "r2SCAN+rVV10": -7.2}, "agreement_on_the_traction's_change": "The methods agree on the sign. They span 0.8 percentage points, or 11% of their mean size.", "relaxed_work_of_separation_J_per_m2": {"with_guests": {"r2SCAN": 4.32, "PBEsol": 4.22, "r2SCAN+rVV10": 4.72, "HSE06": 4.1}, "clean": {"r2SCAN": 4.84, "PBEsol": 4.69, "r2SCAN+rVV10": 5.24, "HSE06": 4.67}}, "peak_traction_GPa": {"with_guests": {"r2SCAN": 41.2, "PBEsol": 39.3, "r2SCAN+rVV10": 42.1}, "clean": {"r2SCAN": 44.5, "PBEsol": 42.1, "r2SCAN+rVV10": 45.3}}, "cut": {"bonds_broken_in_the_cell": "8 Al–N of 1.89 Å", "outermost_atoms": "4 Al + 4 N on both faces", "gap_between_its_atomic_planes_ang": 1.79}, "perfect_crystal_r2SCAN": {"space_group": "P6_3mc (186)", "conventional_cell_to_which_the_indices_refer": {"a_ang": 3.105, "c_ang": 4.975, "gamma": 120.0}, "gap_eV": 4.93, "atoms": [{"element": "Al", "neighbours_ang": "3 N at 1.887, 1 N at 1.899", "bader_charge_e": 2.41}, {"element": "N", "neighbours_ang": "3 Al at 1.887, 1 Al at 1.899", "bader_charge_e": -2.41}]}, "guest_in_the_crystal_r2SCAN": {"distance_from_the_cut's_middle_ang": 0.9, "neighbours_ang": "3 N at 2.139, 1 N at 2.223", "bader_charge_e": 0.99, "moment_muB": 0.07, "expansion_along_the_normal_ang": 0.1, "gap_eV": 0.22, "starts_on_the_coarser_mesh": [{"start": "one of the search's", "energy_eV": 0.13, "distance_from_the_cut's_middle_ang": 0.9, "neighbours_ang": "3 N at 2.150, 1 N at 2.186"}, {"start": "a trial of moments on every atom", "ended": "as the one given"}, {"start": "a shake of the best", "energy_eV": 0.0}], "structure": {"cell_ang": [[6.21, -4.975, 0.0], [6.21, 4.975, 0.0], [0.0, 0.0, 10.852]], "atoms_ang": ["Al 0.000 -0.022 0.960", "N 0.000 -1.920 0.913", "Al 1.563 -2.473 1.820", "N 1.568 -4.361 1.824", "Al 1.554 0.016 3.626", "N 1.545 -1.882 3.609", "Al 3.086 -2.474 4.521", "N 3.104 -4.371 4.522", "Al 3.109 0.012 6.315", "N 3.080 -1.882 6.294", "Al 4.626 -2.472 7.195", "N 4.652 -4.379 7.233", "Al 4.634 0.033 9.018", "N 4.444 -1.819 8.907", "N 6.210 -4.638 9.956", "Al 3.105 0.016 0.906", "N 3.107 -1.886 0.903", "Al 4.640 -2.475 1.860", "N 4.656 -4.380 1.822", "Al 4.654 0.009 3.621", "N 4.636 -1.887 3.651", "Al 6.210 -2.467 4.525", "N 6.210 -4.369 4.527", "Al 6.210 0.015 6.323", "N 6.210 -1.889 6.328", "Al 7.793 -2.472 7.195", "N 7.768 -4.379 7.233", "Al 7.785 0.033 9.018", "N 7.976 -1.819 8.907", "Al 9.340 -2.473 9.949", "N 9.305 -4.365 9.960", "Al 6.210 0.031 0.946", "N 6.210 -1.825 1.160", "Al 7.779 -2.475 1.860", "N 7.763 -4.380 1.822", "Al 7.765 0.009 3.621", "N 7.783 -1.887 3.651", "Al 9.333 -2.474 4.521", "N 9.316 -4.371 4.522", "Al 9.310 0.012 6.315", "N 9.340 -1.882 6.294", "Al 10.872 -2.468 7.218", "N 10.868 -4.358 7.218", "Al 10.823 -0.023 9.013", "N 10.894 -1.917 9.034", "Al 12.419 -2.491 9.956", "N 12.419 -4.414 9.958", "Al 9.315 0.016 0.906", "N 9.312 -1.886 0.903", "Al 10.857 -2.473 1.820", "N 10.852 -4.361 1.824", "Al 10.865 0.016 3.626", "N 10.875 -1.882 3.609", "Al 12.419 -2.473 4.518", "N 12.419 -4.376 4.520", "Al 12.419 0.018 6.325", "N 12.419 -1.879 6.315", "Al 13.967 -2.468 7.218", "N 13.971 -4.358 7.218", "Al 14.016 -0.023 9.013", "N 13.945 -1.917 9.034", "Al 15.499 -2.473 9.949", "N 15.534 -4.365 9.960", "Cd 6.210 -2.416 9.958"]}}, "guest_on_a_face_r2SCAN": {"face": "upper", "height_over_the_host's_outermost_atom_ang": 0.17, "neighbours_ang": "1 N at 2.180, 2 N at 2.199", "bader_charge_e": 0.97, "moment_muB": 0.0, "slab_gap_eV": 1.04, "ionisation_energy_of_the_highest_filled_level_which_may_be_a_surface_state_eV": {"upper_face": 5.25, "lower_face": 6.0}, "moment_muB_per_cell": 1.0, "starts_on_the_coarser_mesh": [{"start": "one of the search's", "energy_eV": 0.52, "face": "upper", "height_over_the_host's_outermost_atom_ang": 0.17, "neighbours_ang": "3 N at 2.196"}, {"start": "one of the search's", "energy_eV": 0.79, "face": "upper", "height_over_the_host's_outermost_atom_ang": 0.32, "neighbours_ang": "1 N at 2.090, 2 N at 2.151"}, {"start": "a trial of moments", "ended": "as the one given"}, {"start": "a trial of moments", "energy_eV": 0.36, "face": "upper", "height_over_the_host's_outermost_atom_ang": 0.4, "neighbours_ang": "1 N at 2.128, 2 N at 2.152", "moment_muB": 0.03}, {"start": "a shake of the best", "energy_eV": 0.0}], "structure": {"cell_ang": [[6.21, -4.975, 0.0], [6.21, 4.975, 0.0], [0.0, 0.0, 21.5]], "atoms_ang": ["Al 0.000 0.869 6.569", "N 0.000 -2.378 6.308", "Al 1.552 -1.788 7.027", "N 1.552 -4.871 7.105", "Al 1.552 -0.029 9.018", "N 1.552 -1.899 8.984", "Al 3.104 -2.476 9.835", "N 3.104 -4.375 9.835", "Al 3.104 0.011 11.628", "N 3.104 -1.887 11.628", "Al 4.675 -2.459 12.531", "N 4.661 -4.364 12.531", "Al 4.631 0.064 14.385", "N 4.629 -1.808 14.330", "N 6.209 -5.046 15.263", "Al 3.105 0.869 6.569", "N 3.104 -2.378 6.307", "Al 4.657 -1.788 7.026", "N 4.657 -4.871 7.105", "Al 4.657 -0.032 9.018", "N 4.657 -1.901 8.980", "Al 6.209 -2.476 9.835", "N 6.209 -4.375 9.835", "Al 6.209 0.011 11.628", "N 6.209 -1.887 11.628", "Al 7.744 -2.459 12.531", "N 7.758 -4.364 12.531", "Al 7.788 0.064 14.385", "N 7.790 -1.808 14.330", "Al 9.282 -2.613 14.932", "N 9.298 -4.357 15.203", "Al 6.209 0.870 6.570", "N 6.209 -2.379 6.305", "Al 7.761 -1.788 7.026", "N 7.762 -4.871 7.105", "Al 7.762 -0.032 9.018", "N 7.761 -1.901 8.980", "Al 9.314 -2.476 9.835", "N 9.314 -4.375 9.835", "Al 9.314 0.011 11.628", "N 9.314 -1.887 11.628", "Al 10.861 -2.508 12.461", "N 10.875 -4.388 12.514", "Al 10.795 -0.051 14.346", "N 10.782 -1.920 14.227", "Al 12.419 -2.062 15.046", "N 12.419 -4.061 15.081", "Al 9.314 0.869 6.569", "N 9.314 -2.378 6.307", "Al 10.866 -1.788 7.027", "N 10.867 -4.871 7.105", "Al 10.867 -0.029 9.018", "N 10.867 -1.899 8.984", "Al 12.419 -2.476 9.835", "N 12.419 -4.375 9.835", "Al 12.419 0.011 11.628", "N 12.419 -1.887 11.628", "Al 13.977 -2.508 12.461", "N 13.963 -4.388 12.514", "Al 14.043 -0.051 14.346", "N 14.056 -1.920 14.227", "Al 15.556 -2.613 14.932", "N 15.539 -4.357 15.203", "Cd 6.209 -2.872 15.429"]}}, "clean_slab_r2SCAN": {"slab_gap_eV": 3.51, "ionisation_energy_of_the_highest_filled_level_which_may_be_a_surface_state_eV": 5.92, "largest_move_from_the_crystal's_sites_ang": 0.91}, "rigid_opening_with_guests_r2SCAN": {"columns": ["opening_ang", "energy_J_per_m2", "traction_GPa", "gap_eV", "largest_moment_muB"], "rows": ["0 | 0.0 | 0.0 | 0.22 | 0.36", "0.25 | 0.539 | 35.5 | 0.4 | 0.39", "0.45 | 1.325 | 41.2 | 0.5 | 0.4", "0.65 | 2.133 | 38.9 | 0.47 | 0.41", "0.9 | 3.024 | 32.0 | 0.4 | 0.41", "1.4 | 4.252 | 17.7 | 0.3 | 0.43", "2.2 | 5.099 | 5.63 | 0.34 | 0.47", "apart | 5.488 | – | 0.38 | 0.48"]}, "rigid_opening_clean_r2SCAN": {"columns": ["opening_ang", "energy_J_per_m2", "traction_GPa", "gap_eV"], "rows": ["0 | 0.0 | 0.0 | 4.93", "0.25 | 0.578 | 38.1 | 4.64", "0.45 | 1.426 | 44.5 | 4.35", "0.65 | 2.302 | 42.3 | 4.01", "0.9 | 3.273 | 35.0 | 3.47", "1.4 | 4.626 | 19.7 | 2.49", "2.2 | 5.569 | 6.28 | 1.83", "apart | 6.005 | – | 1.73"]}, "notes_on_the_results": {"doubts": ["The clean slab's relaxation reaches its held middle, whose bonds changed by up to 1.4% and whose forces reach 0.5 eV/Å. So a thicker slab may give a lower work."]}, "run_times": ["r²SCAN relaxation of the crystal, in VASP (4 atoms): 196 s on 16 vCPUs (AMD EPYC).", "a search of cuts and their faces on the learned potential PET-MAD (16 atoms): 125 s on 16 vCPUs (AMD EPYC).", "r²SCAN relaxation of a slab, in VASP, 2 runs (16 atoms): 266 to 466 s each on 16 vCPUs (AMD EPYC).", "r²SCAN relaxation of a slab, from a shake, in VASP (16 atoms): 495 s on 16 vCPUs (AMD EPYC).", "a search of faces in a wider cell on the learned potential PET-MAD (64 atoms): 728 s on 16 vCPUs (AMD EPYC).", "r²SCAN relaxation of a slab, in VASP, 5 runs (64 atoms): 514 to 2,732 s each on 32 vCPUs (AMD EPYC, Intel Xeon).", "r²SCAN relaxation of a slab, from a shake, in VASP, 2 runs (64 atoms): 3,404 to 3,745 s each on 32 vCPUs (AMD EPYC).", "a search of a guest's sites on the learned potential PET-MAD (64 atoms): 551 s on 16 vCPUs (AMD EPYC).", "r²SCAN single point of the closed cell, in VASP, 5 runs (64 atoms): 88 to 1,280 s each on 32 vCPUs (AMD EPYC, Intel Xeon).", "r²SCAN single point of a slab, in VASP, 6 runs (64 atoms): 296 to 3,056 s each on 32 vCPUs (AMD EPYC, Intel Xeon).", "r²SCAN single point of a partly opened cut, in VASP, 12 runs (64 atoms): 334 to 3,999 s each on 32 vCPUs (AMD EPYC, Intel Xeon).", "PBEsol relaxation of the crystal, in VASP (4 atoms): 38 s on 16 vCPUs (AMD EPYC).", "PBEsol single point of the closed cell, in VASP, 2 runs (64 atoms): 258 to 922 s each on 32 vCPUs (AMD EPYC).", "PBEsol single point of a slab, in VASP, 5 runs (64 atoms): 474 to 1,877 s each on 32 vCPUs (AMD EPYC, Intel Xeon).", "PBEsol single point of a partly opened cut, in VASP, 2 runs (64 atoms): 343 to 1,226 s each on 32 vCPUs (Intel Xeon).", "r²SCAN+rVV10 single point of the closed cell, in VASP, 2 runs (64 atoms): 637 to 1,545 s each on 32 vCPUs (AMD EPYC).", "r²SCAN+rVV10 single point of a slab, in VASP, 4 runs (64 atoms): 865 to 2,228 s each on 32 vCPUs (AMD EPYC, Intel Xeon).", "r²SCAN+rVV10 single point of a partly opened cut, in VASP, 2 runs (64 atoms): 528 to 1,554 s each on 32 vCPUs (AMD EPYC).", "HSE06 single point of the closed cell, in VASP, 2 runs (64 atoms): 988 to 2,675 s each on 32 vCPUs (AMD EPYC).", "HSE06 single point of a slab, in VASP, 2 runs (64 atoms): 2,573 to 3,789 s each on 32 vCPUs (AMD EPYC).", "r²SCAN relaxation of the crystal with its guest, in VASP, 2 runs (64 atoms): 1,370 to 2,393 s each on 32 vCPUs (AMD EPYC).", "r²SCAN relaxation of the crystal with its guest, from a shake, in VASP (64 atoms): 4,279 s on 32 vCPUs (AMD EPYC)."]}